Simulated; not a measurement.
{"formula": "K10SrSn12", "space_group": "I-43m", "property": "orbital make-up of the electronic states", "method": {"name": "r²SCAN, with Löwdin's projections of the states", "program": "our DFT code", "known_error": "In our tests on 61 crystals, our DFT code and VASP agreed within 0.05 eV on a centre and 1 point on a share nine times in ten, but another choice of orbitals often changes a share by 10 to 60% of itself, and typically moves a centre by 0.1 eV, or by 0.3 for an early metal's d and 0.7 for a metal's p."}, "notes": ["Our DFT code projects the states on free atoms' orbitals, made orthogonal by Löwdin's method, and our own script averages over energy, so counts and shares are approximate.", "A shell's centre is the mean energy of the middle 80% of its filled states, over all its element's atoms, and its marks are the means around their 10% and 90% points. Its count includes its share of the bonds, so a formally empty shell has one too.", "Energies are from the valence-band top, and states are counted down to −17 eV. A shell may have gaps between its marks, so its centre is a mean and needn't be a level. Weight in a distant band can pull a mark far out, and the centre too.", "The shares of the highest filled and the lowest empty state are means over any states that are degenerate with them. Those within 0.3 eV can differ, since a flatter band nearby can outweigh that state.", "The rest of the states lies in shells that aren't named, such as most elements' outer s, or in no orbital, as between the atoms. Most metals' empty p shells aren't projected on, so their neighbours' counts and shares take in part of that weight.", "The empty d shell of Sr is projected on for the shares, and not for the counts.", "The d shell of Sr is wide enough to take in part of the neighbours' states, so its weight in the filled states can be too high.", "These states are calculated without spin–orbit coupling, which would split Sn 5p.", "The remaining notes are on the crystal's structure and ground state.", "The gap in r²SCAN is typically 20 to 30% too narrow, by our tests."], "values": {"filled_shells": {"K 3p": {"electrons_per_atom": 6.0, "centre_eV": -14.72, "lower_mark_eV": -14.9, "upper_mark_eV": -14.4}, "Sn 5s": {"electrons_per_atom": 1.6, "centre_eV": -6.14, "lower_mark_eV": -8.3, "upper_mark_eV": -3.0}, "Sn 5p": {"electrons_per_atom": 3.0, "centre_eV": -1.12, "lower_mark_eV": -5.1, "upper_mark_eV": -0.1}}, "shares_within_0.3_eV_of_the_valence_band_top_percent": {"Sn 5p": 86, "Sn 5s": 6, "Sr 4d": 4, "the rest": 5}, "shares_within_0.3_eV_of_the_conduction_band_bottom_percent": {"Sn 5p": 49, "Sn 5s": 16, "Sr 4d": 6, "the rest": 29}, "shares_of_the_highest_filled_state_percent": {"Sn 5p": 89, "Sn 5s": 6, "Sr 4d": 2, "the rest": 3}, "shares_of_the_lowest_empty_state_percent": {"Sn 5p": 48, "Sn 5s": 17, "Sr 4d": 5, "the rest": 31}}, "structure": {"cell": {"a": 12.103}, "sites": [["K", "8c", 0.201, 0.201, 0.201], ["K", "12d", 0.25, 0.5, 0], ["Sr", "2a", 0, 0, 0], ["Sn", "24g", 0.0857, 0.0857, 0.7374]], "relaxed_in": "r²SCAN", "starting_structure": "a guess, made by putting other elements into another crystal's structure, and relaxing or resizing it with learned potentials"}, "ground_state": {"method": "r²SCAN", "program": "our DFT code", "energy_above_hull_meV_per_atom": 0, "magnetic_order": "none"}, "notes_on_the_results": {"notes": ["The highest energy at which K 3p holds most of the states is −14.39 eV, and the next band begins 5.60 eV above that."]}, "run_times": {"this_property": ["Our DFT code, r²SCAN single point with density of states, 2 runs (23 atoms, 3×3×3 k-mesh, 7×7×7 k-mesh for the density of states): 44 s to 1.8 min each on 16 vCPUs.", "Of these, the runs added for the analysis of the shells (methods run: r²SCAN) used 29 vCPU-minutes.", "Of these, the runs added for the analysis of the band edges (methods run: r²SCAN) used 12 vCPU-minutes.", "A calculation may also rest on runs that weren't added for it."]}}